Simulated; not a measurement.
{"reaction": "BF(CH3)2 + HF → BF2CH3 + CH4", "what": "Protolysis in the gas: the F of HF takes the place of CH3 on B, and that leaves with its H.", "about": "One reaction of two uncharged molecules in the gas. The first is a precursor for atomic layer or chemical vapour deposition, a fragment of one or the product of its earlier exchanges, and the other a co-reactant, etchant, by-product or radical that it may meet. Such reactions run where doses overlap, and are only analogues of those on a surface. The reaction was listed by rule, so the same pair may react faster in another way, and its molecules may never have been made. Each is taken as a monomer, though some, such as BH3 and many of Al's, dimerise. Formulas show which atoms are joined, and no multiple bonds.", "method": {"program": "PySCF 2.15.1, in Gaussian basis sets with density fitting. Elements beyond Kr have scalar-relativistic core potentials, and lighter ones no relativity.", "search": "The learned potential OrbMol-v2 searched each molecule's shapes, conformers and spins. It sought the path from random guesses with the bonds half made, and by drawing the free molecules together, and followed each saddle down on both sides. Isomers of one complex are taken to interconvert freely.", "structures": "The lowest few forms of each molecule and the lowest path's saddles were relaxed in ωB97X-D3(BJ), in def2-TZVP with def2-SVP on C and H. So were that path's intermediates, and the reactants' complex and the deepest one where the potential binds them by over 34 kJ/mol, in one whole spin. That functional also gave the harmonic vibrations (by finite differences), the dipoles, the Mayer bond orders and the Hirshfeld charges, whose free atoms are spherical, spin-restricted Hartree–Fock ones.", "energies": "Single points on those structures in def2-TZVPD, with no counterpoise correction. ωB97M-V is the main method, and each molecule has the spin that is lowest in it. Open shells are unrestricted, and so is a singlet saddle, pair's complex or molecule with a partly filled d shell, where ωB97X-D3(BJ) finds that lower. Those states were tested for stability only in that functional, from which the others start. The d⁰ molecules of Cr, Ru and Os were tested too, unless a doubt says otherwise, but are taken as open shells only where all four functionals prefer that by 8 kJ/mol or more, since exact exchange favours it. Other singlet molecules are restricted and untested. r²SCAN has no exact exchange, and usually puts barriers too low. Spin–orbit coupling is left out, but for the levels of free O, OH and halogen atoms, which are from separate first-order PBE0 runs in our DFT code.", "CCSD(T)": "On restricted Hartree–Fock orbitals with a frozen core, in def2-TZVPP, plus MP2's change on going to def2-QZVPP. It isn't extrapolated to a complete basis. Transition metals' outer s and p shells, and the d shells of Ga to Br and In to I, are correlated in these valence bases with no counterpoise correction, which overbinds their saddles and complexes (by up to 26 kJ/mol, or 39%, in a few tests in MP2).", "thermal_terms": "Ideal gases at 1 bar, of rigid rotors with unscaled harmonic vibrations, each in one conformer. The entropy of modes under about 100 cm⁻¹ is damped by Grimme's formula. All the methods share these terms.", "rates": "Transition-state theory from the free reactants over each saddle, with Eckart's tunnelling. That is in series with their meeting, as hard spheres 5 Å across, and with the products' parting, by detailed balance with such a meeting (or for a single product, with its falling apart at kT/h). They're forward rates, in the limit of high pressure, with any complex in a steady state. An error of 10 kJ/mol changes one eightfold at 300 °C. The shared entropies' error can be tenfold too, and isn't in the spread."}, "known_errors": ["Against measurements on small molecules, ωB97M-V missed three of our five marks. Its reaction enthalpies are off by 7 kJ/mol on average (8%) in 27 cases with no transition metal, which passed, and by 20 (24%) in 14 with one, which missed. Its 16 rates of abstraction are off threefold on average, which passed. Its 12 other rates are off twentyfold, and their changes between like cases by 106%, which missed. The worst are its only two of transition metals: Ti(NMe2)4 with NH3 is ten million times too slow, for no known reason, and Fe(CO)4 with H2, which changes spin, 20,000 times too fast. Its 20 activation energies are off by 7 kJ/mol (42%), which missed. In that order CCSD(T), which lacks that Ti case, is off by 6%, 16%, elevenfold, eightfold and 21%. Four more cases have no calculated rate. Nearly all the rates are of silanes and germanes, and none is of Mo, W, Ru, Rh or Ir, nor of an exchange between centres, a silylation, an addition to an oxo or a transfer of O.", "In 47 random cases with a rate, most of them small, a separate search from other random starts gave one over ten times higher in 1 (2%), by 300,000 times, and over ten times lower in 2.", "DFT refines only the potential's lowest saddle for a stage, unless that fails. "], "molecules": {"BF(CH3)2": {"spin": "singlet", "reacting_bonds": ["B–C 1.57 Å, order 1.19"], "charges_e": ["B +0.27"], "dipole_D": 1.46, "symmetry_number": 2}, "HF": {"spin": "singlet", "reacting_bonds": ["H–F 0.93 Å, order 0.97"], "dipole_D": 1.9, "symmetry_number": 1}, "BF2CH3": {"spin": "singlet", "reacting_bonds": ["B–F 1.33 Å, order 1.22"], "charges_e": ["B +0.34"], "dipole_D": 1.74, "symmetry_number": 1}, "CH4": {"spin": "singlet", "reacting_bonds": ["H–C 1.10 Å, order 1.00"], "dipole_D": 0.0, "symmetry_number": 12}}, "reaction_enthalpy_at_298_K_kJ_mol": {"ωB97M-V": -151.0, "PW6B95-D3(BJ)": -155.7, "PBE0-D3(BJ)": -146.5, "r²SCAN-D4": -156.2, "CCSD(T)": -150.5, "range": "9.7 kJ/mol, 6% of their mean size", "signs": "agree"}, "of_which_zero_point_kJ_mol": 5.2, "reaction_entropy_at_298_K_J_mol_K": 4.0, "ωB97M-V_reaction_free_energy_at_1_bar_kJ_mol": {"100 °C": -152.6, "200 °C": -152.9, "300 °C": -153.1, "400 °C": -153.0}, "paths": [{"whole_spin": "singlet", "tries": 192, "path": "The lowest found. A lower one may exist.", "stages": [{"saddle_between": "the reactants' complex and the products' complex, by descents in DFT", "imaginary_mode_cm-1": "1153i", "enthalpy_over_the_free_reactants_at_298_K_kJ_mol": {"ωB97M-V": 86.7, "PW6B95-D3(BJ)": 86.5, "PBE0-D3(BJ)": 78.7, "r²SCAN-D4": 68.1, "CCSD(T)": 97.6, "range": "29.5 kJ/mol, 35% of their mean size", "signs": "agree"}, "of_which_zero_point_kJ_mol": 1.5, "entropy_at_298_K_J_mol_K": -143.5, "parting": ["B–C 1.75 Å, order 0.80", "H–F 1.15 Å, order 0.46"], "forming": ["B–F 1.67 Å, order 0.55", "H–C 1.40 Å, order 0.37"], "other_bonds_between_the_two": ["B–H 1.49 Å, order 0.15"], "charge_on_the_first_reactants_atoms_e": -0.01, "structure_Å": "C 0.00 0.00 0.00; H 0.06 -0.58 0.94; H 0.91 -0.21 -0.59; H 0.01 1.07 0.27; B -1.33 -0.33 -0.78; C -1.38 -1.92 -1.51; H -1.72 -2.37 -0.56; H -0.41 -2.35 -1.77; H -2.15 -2.23 -2.24; F -2.53 -0.02 -0.24; F -1.30 0.43 -2.27; H -1.38 -0.71 -2.22"}]}], "rates": {"°C": [100, 200, 300, 400], "log10_rate_constant_cm3_per_molecule_and_s": {"ωB97M-V": [-25.6, -23.0, -21.2, -19.9], "PW6B95-D3(BJ)": [-25.6, -22.9, -21.2, -19.9], "PBE0-D3(BJ)": [-24.5, -22.1, -20.5, -19.3], "r²SCAN-D4": [-23.0, -20.9, -19.5, -18.5], "CCSD(T)": [-27.1, -24.2, -22.2, -20.8], "range": [4.1, 3.3, 2.7, 2.3]}, "ωB97M-V_log10_chance_per_collision": [-16.3, -13.8, -12.1, -10.8], "ωB97M-V_limited_at_300_°C_by": "a saddle", "ωB97M-V_tunnelling_factor_at_the_highest_saddle": [2.7, 1.8, 1.5, 1.3]}, "run_times": ["search over shapes, conformers and spins, with the learned potential OrbMol-v2, 4 runs (2 to 10 atoms): 9 to 15 s each on 4 vCPUs (AMD EPYC, Intel Xeon).", "ωB97X-D3(BJ) relaxations and vibrations, and single points in four functionals, in PySCF, 4 runs (2 to 10 atoms): 10 to 127 s each on 4 vCPUs (AMD EPYC).", "search for a reaction's path, with the learned potential OrbMol-v2, 2 runs (12 atoms): 300 to 405 s each on 16 vCPUs (AMD EPYC).", "ωB97X-D3(BJ) saddle search and vibrations, and single points in four functionals, in PySCF (12 atoms): 453 s on 8 vCPUs (AMD EPYC).", "CCSD(T) in a triple-zeta basis, and MP2 in that and a quadruple-zeta one, in PySCF, 2 runs (10 to 12 atoms): 198 to 438 s each on 8 vCPUs (AMD EPYC).", "CCSD(T) in a triple-zeta basis, and MP2 in that and a quadruple-zeta one, in PySCF, 3 runs (2 to 7 atoms): 4 to 63 s each on 4 vCPUs (AMD EPYC)."]}